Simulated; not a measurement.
{"series": "incorporation of an adatom, as the top layers change (dopant: In; crystal: Si; face: (001)-2×1; cover: none)", "what_changes": "the top layers", "about": "These values are gathered from the members' own records, and the series may have further members that aren't given here. A pair of members is compared in the methods that have both. The methods disagree on it if two put it in opposite orders, each by more than any stated margin, and it's otherwise too close to tell if one is within that margin. Signs are counted likewise. A percentage is null where the mean size is within the margin. Agreement between methods doesn't show that they're right.", "quantities": [{"quantity": "the incorporation energy, in eV", "methods_and_checks": ["Plane-wave PAW DFT on slabs in the DFT code, with no zero-point terms. A learned potential proposed the structures, r²SCAN+rVV10 converged them, and any other method is a single point on those. This sort of energy hasn't been checked against measurements. RPBE has no dispersion term, so can put a state that dispersion binds, as it does a large adsorbed molecule, far too high. The methods' agreement is therefore also counted without it."], "members": [{"member": "the crystal's own", "note": "Its own record lists a doubt.", "r²SCAN+rVV10": 0.5, "HSE06-D3(BJ)": 0.59}, {"member": "with its top layer of As", "note": "Its own record lists a doubt.", "r²SCAN+rVV10": 0.53, "HSE06-D3(BJ)": 0.51, "rev-vdW-DF2": 0.67, "RPBE": 0.66}, {"member": "with its top layer of Ge", "note": "The program warned of one of its states in HSE06-D3(BJ).", "r²SCAN+rVV10": 0.66, "HSE06-D3(BJ)": 0.8, "rev-vdW-DF2": 0.58, "RPBE": 0.59}]}]}